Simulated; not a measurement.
{"series": "Pairs of F on a site of N with a defect on a site of N in wurtzite GaN, at the charge +1", "what_changes": "the partner", "about": "These values are gathered from the members' own records, and the series may have further members that aren't given here. A pair of members is compared in the methods that have both. The methods disagree on it if two put it in opposite orders, each by more than any stated margin, and it's otherwise too close to tell if one is within that margin. Signs are counted likewise. A percentage is null where the mean size is within the margin. Agreement between methods doesn't show that they're right.", "quantities": [{"quantity": "the relaxation volume with the Fermi level tied to the conduction band's edge, in Å³", "methods_and_checks": ["Plane-wave PAW DFT, from supercells' stresses, with each method on its own lattice. Against measurements, and as a share of their mean size, HSE06 missed the volumes of 12 dopants in Si, Ge, GaAs and diamond by 20% on average, the pressure shifts of 16 levels in Si, Ge, GaAs and InP by 19%, and the traceless dipoles of 6 defects in Si and diamond by 26%, with every clear sign right. Most of those levels' shifts are largely the band's own. No other host was checked, and so no oxide or nitride."], "members": [{"member": "O on a site of N", "HSE06": 12.2, "DD-r²SCAN": 11.6, "r²SCAN": 11.8}, {"member": "S on a site of N", "HSE06": 24.7, "DD-r²SCAN": 24.1, "r²SCAN": 24.3}], "agreement": {"margin": 0.7, "all methods": {"on_each_member's_sign": {"agree": 2, "disagree": 0}, "on_each_pair's_order": {"agree": 1, "disagree": 0}}, "DD-r²SCAN against HSE06": {"on_each_member's_sign": {"agree": 2, "disagree": 0}, "on_each_pair's_order": {"agree": 1, "disagree": 0}, "mean_difference": -0.6, "mean_absolute_difference_as_percent_of_the_mean_size": 3.3, "mean_absolute_difference_in_changes_between_members_as_percent_of_their_mean_size": 0.0}, "r²SCAN against HSE06": {"on_each_member's_sign": {"agree": 2, "disagree": 0}, "on_each_pair's_order": {"agree": 1, "disagree": 0}, "mean_difference": -0.4, "mean_absolute_difference_as_percent_of_the_mean_size": 2.2, "mean_absolute_difference_in_changes_between_members_as_percent_of_their_mean_size": 0.0}}}]}